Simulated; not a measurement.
{"reaction": "Pt(acac)2 + Cl → Pt(CH3C(O)CHC(CH2)O)(acac) + HCl", "what": "Abstraction in the gas: Cl takes H from C.", "abbreviations": {"acac": "acetylacetonate, C5H7O2"}, "about": "One reaction of two uncharged molecules in the gas. The first is a precursor for atomic layer or chemical vapour deposition, a fragment of one or the product of its earlier exchanges, and the other a co-reactant, etchant, by-product or radical that it may meet. Such reactions run where doses overlap, and are only analogues of those on a surface. The reaction was listed by rule, so the same pair may react faster in another way, and its molecules may never have been made. Each is taken as a monomer, though some, such as BH3 and many of Al's, dimerise. Formulas show which atoms are joined, and no multiple bonds.", "method": {"program": "PySCF 2.15.1, in Gaussian basis sets with density fitting. Elements beyond Kr have scalar-relativistic core potentials, and lighter ones no relativity.", "search": "The learned potential OrbMol-v2 searched each molecule's shapes, conformers and spins. It sought the path from random guesses with the bonds half made, and by drawing the free molecules together, and followed each saddle down on both sides. Isomers of one complex are taken to interconvert freely.", "structures": "The lowest few forms of each molecule and the lowest path's saddles were relaxed in ωB97X-D3(BJ), in def2-TZVP with def2-SVP on C and H. So were that path's intermediates, and the reactants' complex and the deepest one where the potential binds them by over 34 kJ/mol, in one whole spin. That functional also gave the harmonic vibrations (by finite differences), the dipoles, the Mayer bond orders and the Hirshfeld charges, whose free atoms are spherical, spin-restricted Hartree–Fock ones.", "energies": "Single points on those structures in def2-TZVPD, with no counterpoise correction. ωB97M-V is the main method, and each molecule has the spin that is lowest in it. Open shells are unrestricted, and so is a singlet saddle, pair's complex or molecule with a partly filled d shell, where ωB97X-D3(BJ) finds that lower. Those states were tested for stability only in that functional, from which the others start. The d⁰ molecules of Cr, Ru and Os were tested too, unless a doubt says otherwise, but are taken as open shells only where all four functionals prefer that by 8 kJ/mol or more, since exact exchange favours it. Other singlet molecules are restricted and untested. r²SCAN has no exact exchange, and usually puts barriers too low. Spin–orbit coupling is left out, but for the levels of free O, OH and halogen atoms, which are from separate first-order PBE0 runs in our DFT code.", "thermal_terms": "Ideal gases at 1 bar, of rigid rotors with unscaled harmonic vibrations, each in one conformer. The entropy of modes under about 100 cm⁻¹ is damped by Grimme's formula. All the methods share these terms.", "rates": "Transition-state theory from the free reactants over each saddle, with Eckart's tunnelling. That is in series with their meeting, as hard spheres 5 Å across, and with the products' parting, by detailed balance with such a meeting (or for a single product, with its falling apart at kT/h). They're forward rates, in the limit of high pressure, with any complex in a steady state. An error of 10 kJ/mol changes one eightfold at 300 °C. The shared entropies' error can be tenfold too, and isn't in the spread."}, "known_errors": ["Against measurements on small molecules, ωB97M-V missed three of our five marks. Its reaction enthalpies are off by 7 kJ/mol on average (8%) in 27 cases with no transition metal, which passed, and by 20 (24%) in 14 with one, which missed. Its 16 rates of abstraction are off threefold on average, which passed. Its 12 other rates are off twentyfold, and their changes between like cases by 106%, which missed. The worst are its only two of transition metals: Ti(NMe2)4 with NH3 is ten million times too slow, for no known reason, and Fe(CO)4 with H2, which changes spin, 20,000 times too fast. Its 20 activation energies are off by 7 kJ/mol (42%), which missed. In that order CCSD(T), which lacks that Ti case, is off by 6%, 16%, elevenfold, eightfold and 21%. Four more cases have no calculated rate. Nearly all the rates are of silanes and germanes, and none is of Mo, W, Ru, Rh or Ir, nor of an exchange between centres, a silylation, an addition to an oxo or a transfer of O.", "In 47 random cases with a rate, most of them small, a separate search from other random starts gave one over ten times higher in 1 (2%), by 300,000 times, and over ten times lower in 2.", "DFT refines only the potential's lowest saddle for a stage, unless that fails. "], "molecules": {"Pt(acac)2": {"spin": "singlet", "reacting_bonds": ["C–H 1.10 Å, order 0.96"], "charges_e": ["Pt +0.34", "C -0.11"], "dipole_D": 0.0, "symmetry_number": 4}, "Cl": {"spin": "doublet", "dipole_D": 0.0, "symmetry_number": 1}, "Pt(CH3C(O)CHC(CH2)O)(acac)": {"spin": "doublet", "charges_e": ["Pt +0.34"], "dipole_D": 0.32, "symmetry_number": 1}, "HCl": {"spin": "singlet", "reacting_bonds": ["Cl–H 1.28 Å, order 0.99"], "charges_e": ["Cl -0.13"], "dipole_D": 1.26, "symmetry_number": 1}}, "reaction_enthalpy_at_298_K_kJ_mol": {"ωB97M-V": -35.9, "PW6B95-D3(BJ)": -42.1, "PBE0-D3(BJ)": -44.7, "r²SCAN-D4": -59.5, "range": "23.6 kJ/mol, 52% of their mean size", "signs": "agree"}, "of_which_zero_point_kJ_mol": -17.2, "reaction_entropy_at_298_K_J_mol_K": 30.0, "ωB97M-V_reaction_free_energy_at_1_bar_kJ_mol": {"100 °C": -47.3, "200 °C": -50.8, "300 °C": -54.5, "400 °C": -58.2}, "paths": [{"whole_spin": "doublet", "tries": 224, "path": "The lowest found. A lower one may exist.", "stages": [{"saddle_between": "the reactants' complex and the products' complex, by descents on the potential, whose saddle is like this one", "imaginary_mode_cm-1": "1090i", "enthalpy_over_the_free_reactants_at_298_K_kJ_mol": {"ωB97M-V": -8.9, "PW6B95-D3(BJ)": -26.3, "PBE0-D3(BJ)": -36.4, "r²SCAN-D4": -55.6, "range": "46.7 kJ/mol, 147% of their mean size", "signs": "agree"}, "of_which_zero_point_kJ_mol": -18.2, "entropy_at_298_K_J_mol_K": -105.7, "parting": ["C–H 1.32 Å, order 0.49"], "forming": ["Cl–H 1.51 Å, order 0.54"], "other_bonds_between_the_two": ["C–Cl 2.83 Å, order 0.13"], "charge_on_the_first_reactants_atoms_e": 0.18, "spin_on_them": 0.57, "structure_Å": "Pt 0.00 0.00 0.00; C 1.39 3.96 0.64; H 0.41 4.46 0.64; H 1.70 3.84 1.69; H 2.13 4.59 0.11; C 1.25 2.60 0.01; O 0.41 1.84 0.60; C 2.01 2.27 -1.13; H 2.68 3.04 -1.51; C 1.98 1.05 -1.82; C 2.85 0.86 -3.03; H 2.22 0.64 -3.90; H 3.47 1.74 -3.25; H 3.50 -0.01 -2.87; O 1.26 0.04 -1.53; C -2.89 -0.89 2.96; H -2.64 -0.06 3.63; H -3.24 -1.81 3.45; H -4.01 -0.46 2.43; C -1.98 -1.06 1.80; O -1.27 -0.04 1.53; C -2.02 -2.28 1.11; H -2.71 -3.04 1.48; C -1.26 -2.61 -0.04; C -1.43 -3.96 -0.69; H -0.45 -4.44 -0.77; H -2.12 -4.60 -0.13; H -1.81 -3.81 -1.71; O -0.42 -1.85 -0.61; Cl -5.35 -0.01 1.88"}], "lowest_complexes_found": [{"what": "the reactants' complex", "enthalpy_over_the_free_reactants_at_298_K_kJ_mol": {"ωB97M-V": -123.9, "PBE0-D3(BJ)": -131.4, "r²SCAN-D4": -150.0, "range": "26.1 kJ/mol, 19% of their mean size", "signs": "agree"}, "entropy_at_298_K_J_mol_K": -118.5, "parting": ["C–H 1.10 Å, order 0.95"], "forming": ["Cl–H 4.52 Å, order 0.00"], "other_bonds_between_the_two": ["Pt–Cl 2.46 Å, order 0.72"], "charge_on_the_first_reactants_atoms_e": 0.37, "spin_on_them": 0.62}]}], "rates": {"°C": [100, 200, 300, 400], "log10_rate_constant_cm3_per_molecule_and_s": {"ωB97M-V": [-10.8, -10.9, -10.9, -10.9], "PW6B95-D3(BJ)": [-9.4, -9.5, -9.6, -9.7], "PBE0-D3(BJ)": [-9.4, -9.4, -9.4, -9.4], "r²SCAN-D4": [-9.4, -9.4, -9.3, -9.3], "range": [1.4, 1.5, 1.6, 1.6]}, "ωB97M-V_log10_chance_per_collision": [-1.3, -1.5, -1.6, -1.6], "ωB97M-V_limited_at_300_°C_by": "a saddle", "ωB97M-V_tunnelling_factor_at_the_highest_saddle": [1.0, 1.0, 1.0, 1.0]}, "notes_on_the_results": {"doubts": ["A complex didn't converge in PW6B95-D3(BJ)."]}, "run_times": ["search over shapes, conformers and spins, with the learned potential OrbMol-v2, 2 runs (28 to 29 atoms): 145 to 207 s each on 16 vCPUs (AMD EPYC).", "ωB97X-D3(BJ) relaxations and vibrations, and single points in four functionals, in PySCF, 2 runs (28 to 29 atoms): 3,255 to 6,389 s each on 16 vCPUs (AMD EPYC).", "ωB97X-D3(BJ) relaxations and vibrations, and single points in four functionals, in PySCF, 2 runs (1 to 2 atoms): 4 to 8 s each on 4 vCPUs (AMD EPYC).", "search over shapes, conformers and spins, with the learned potential OrbMol-v2 (2 atoms): 10 s on 4 vCPUs (AMD EPYC).", "search for a reaction's path, with the learned potential OrbMol-v2, 2 runs (30 atoms): 746 to 1,162 s each on 16 vCPUs (AMD EPYC).", "ωB97X-D3(BJ) saddle search and vibrations, and single points in four functionals, in PySCF (30 atoms): 9,590 s on 16 vCPUs (AMD EPYC).", "ωB97X-D3(BJ) relaxation of a complex, its vibrations, and single points in four functionals, in PySCF (30 atoms): 19,546 s on 16 vCPUs (AMD EPYC)."]}